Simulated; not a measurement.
{"series": "Pairs of an interstitial O with a defect on a site of In in bixbyite In2O3, at the charge +3", "what_changes": "the partner", "about": "These values are gathered from the members' own records, and the series may have further members that aren't given here. A pair of members is compared in the methods that have both. The methods disagree on it if two put it in opposite orders, each by more than any stated margin, and it's otherwise too close to tell if one is within that margin. Signs are counted likewise. A percentage is null where the mean size is within the margin. Agreement between methods doesn't show that they're right.", "quantities": [{"quantity": "the relaxation volume with the Fermi level tied to the conduction band's edge, in Å³", "methods_and_checks": ["Plane-wave PAW DFT, from supercells' stresses, with each method on its own lattice. Against measurements, and as a share of their mean size, HSE06 missed the volumes of 12 dopants in Si, Ge, GaAs and diamond by 20% on average, the pressure shifts of 16 levels in Si, Ge, GaAs and InP by 19%, and the traceless dipoles of 6 defects in Si and diamond by 26%, with every clear sign right. Most of those levels' shifts are largely the band's own. No other host was checked, and so no oxide or nitride."], "members": [{"member": "Mo on a site of In", "note": "This volume probably depends on the supercell.", "HSE06": 24.7, "DD-r²SCAN": 23.5, "r²SCAN": 23.4}, {"member": "W on a site of In", "note": "This volume probably depends on the supercell.", "HSE06": 25.3, "DD-r²SCAN": 24.0, "r²SCAN": 23.8}], "agreement": {"margin": 0.7, "all methods": {"on_each_member's_sign": {"agree": 2, "disagree": 0}, "on_each_pair's_order": {"agree": 0, "disagree": 0, "too_close_to_tell": 1}}, "DD-r²SCAN against HSE06": {"on_each_member's_sign": {"agree": 2, "disagree": 0}, "on_each_pair's_order": {"agree": 0, "disagree": 0, "too_close_to_tell": 1}, "mean_difference": -1.25, "mean_absolute_difference_as_percent_of_the_mean_size": 5.0, "mean_absolute_difference_in_changes_between_members_as_percent_of_their_mean_size": null}, "r²SCAN against HSE06": {"on_each_member's_sign": {"agree": 2, "disagree": 0}, "on_each_pair's_order": {"agree": 0, "disagree": 0, "too_close_to_tell": 1}, "mean_difference": -1.4, "mean_absolute_difference_as_percent_of_the_mean_size": 5.6, "mean_absolute_difference_in_changes_between_members_as_percent_of_their_mean_size": null}}}]}